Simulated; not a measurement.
{"formula": "Pd2Ag5Al", "space_group": "Pbam", "property": "orbital make-up of the electronic states", "method": {"name": "r²SCAN, with Löwdin's projections of the states", "program": "our DFT code", "known_error": "In our tests on 61 crystals, our DFT code and VASP agreed within 0.05 eV on a centre and 1 point on a share nine times in ten, but another choice of orbitals often changes a share by 10 to 60% of itself, and typically moves a centre by 0.1 eV, or by 0.3 for an early metal's d and 0.7 for a metal's p."}, "notes": ["Our DFT code projects the states on free atoms' orbitals, made orthogonal by Löwdin's method, and our own script averages over energy, so counts and shares are approximate.", "A shell's centre is the mean energy of the middle 80% of its filled states, over all its element's atoms, and its marks are the means around their 10% and 90% points. Its count includes its share of the bonds, so a formally empty shell has one too.", "Energies are from the Fermi level, and states are counted down to −12 eV, or −17 for Al 3p. A shell may have gaps between its marks, so its centre is a mean and needn't be a level. Weight in a distant band can pull a mark far out, and the centre too.", "Densities of states are of both spins, and are converged to about 5%, except beside narrow peaks and in dips. Those at the Fermi level are averaged over about 0.1 eV, so beside a steep edge they take in its tail."], "caution": "Some of these results are doubtful; see the notes after them.", "values": {"filled_shells": {"Pd 4d": {"electrons_per_atom": 9.5, "centre_eV": -2.93, "lower_mark_eV": -5.2, "upper_mark_eV": -1.9}, "Ag 4d": {"electrons_per_atom": 9.8, "centre_eV": -4.87, "lower_mark_eV": -6.2, "upper_mark_eV": -3.1}, "Al 3p": {"electrons_per_atom": 2.3, "centre_eV": -3.76, "lower_mark_eV": -6.3, "upper_mark_eV": -0.6}}, "states_at_the_fermi_level_per_eV_per_atom": 0.3, "mean_states_per_eV_per_atom_in_ranges_from_the_fermi_level": {"−1.5 to 0 eV": 0.27, "−0.3 to 0 eV": 0.26, "0 to 0.3 eV": 0.3, "0 to 1.5 eV": 0.28}, "shares_at_the_fermi_level_percent": {"Al 3p": 22, "Pd 4d": 19, "Ag 4d": 9, "the rest": 50}, "states_at_the_fermi_level_per_eV_per_atom_of_its_element": {"Pd 4d": 0.23, "Ag 4d": 0.044, "Al 3p": 0.52}}, "structure": {"cell": {"a": 5.719, "b": 11.356, "c": 4.002}, "sites": [["Pd", "4g", 0.1885, 0.3948, 0], ["Ag", "2b", 0, 0, 0.5], ["Ag", "4g", 0.1997, 0.1351, 0], ["Ag", "4h", 0.0536, 0.7486, 0.5], ["Al", "2d", 0, 0.5, 0.5]], "relaxed_in": "r²SCAN", "starting_structure": "a guess, made by putting other elements into a known structure and scaling its cell"}, "ground_state": {"method": "r²SCAN", "program": "our DFT code", "energy_above_hull_meV_per_atom": 100, "magnetic_order": "none"}, "notes_on_the_results": {"notes": ["Within 1.5 eV of the Fermi level the density of states, per eV and atom and averaged over about 0.1 eV, is highest (0.35) at −1.25 eV. Within 1.5 eV of the Fermi level it is lowest (0.20) at −0.45 eV.", "The rest of the states lies in shells that aren't named, such as most elements' outer s, or in no orbital, as between the atoms. At the Fermi level it is so large that the named shells are a poor description. Most metals' empty p shells aren't projected on, so their neighbours' counts and shares take in part of that weight."]}, "run_times": {"this_property": ["Our DFT code, r²SCAN single point with density of states (16 atoms, 162 k-points, 1,152-point k-mesh for the density of states): 35 s on 16 vCPUs (AMD EPYC)."]}}